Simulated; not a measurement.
{"property": "local vibrational modes of a defect", "host": "silicon", "formula": "Si", "defect": "Au on a site of Si paired with an interstitial H", "symbol": "Au_Si–H_i", "charge": "0", "space_group_of_the_host": "Fd-3m", "series": ["Local modes of an interstitial H paired with another defect, in silicon", "Local modes of Au_Si–H_i in silicon, by charge", "Local modes of Au_Si–H_i(0) across hosts"], "method": "Every value is calculated by DFT, and not measured, in the plane-wave PAW program VASP 6.6.1, and is in the meta-GGA r²SCAN unless it's under another method's name. The cell has 216 sites, on the lattice of r²SCAN in our DFT code, with one mean-value k-point, a cutoff of 500 eV and the PAW files Au_sv_GW, H_GW and Si. Each run began with a rough one in PBEsol. The form and spin that it starts from were the lowest at this charge in HSE06, in a search of many sites, shapes and spins in our DFT code, on an earlier build, in which this charge is stable for some Fermi levels. That leaves out states whose carrier spreads into the host's bands. Such a search misses a lower form in about 4% of cases. r²SCAN relaxed that start, and moved the light atom (H#1) by ±0.02 Å along three axes. The other force constants began as the perfect supercell's in r²SCAN, with guessed springs for new bonds. Those that a local mode needs were then calculated, by further moves along it, until at least 95% of it lay along calculated moves. That analysis is by our own code. To compare methods, r²SCAN, the screened hybrid HSE06 and the GGAs PBEsol and RPBE were each set to relax the defect in a cell of 64 sites with one k-point, and to move it there along the highest of those modes, up to three (only the highest of a degenerate set), allowing for a small change in their shape. All keep that one lattice. Each method's own would change its values. A stretch's anharmonic levels solve Schrödinger's equation on r²SCAN's curve along that mode alone. That leaves out its coupling to bends, rotation and the neighbours' own motion, which matters most for H between two atoms or in a strong hydrogen bond. There is no dispersion term, spin–orbit coupling, temperature or zero-point expansion of the lattice.", "lab_check": "For modes of H, r²SCAN passed a check against 43 measured lines, mostly stretches, in Si, Ge, III–V and II–VI compounds and oxides. Taking the anharmonic fundamental where one is given, it was 3.3% off on average and 12% at worst, and its changes between defects in one host were 15% off, with the right sign in all 61 that were over 3%. Ten of those stretches have only a harmonic value, which was 5% too high on average. With the same anharmonic shifts, HSE06 was about 4% off (mostly too high), PBEsol 6% (mostly too low) and RPBE 3%. Over both H and heavier atoms, 45 isotope shifts were 4.6% off. Most of the measured lines were read in abstracts, reviews and tables, and no mode in a gap of the host's bands was among them.", "known_error": "In four defects in silicon, a 2×2×2 k-mesh changed the local modes in this cell by at most 1.3%. But it changed the two of H beside Pt by 6% and 25%, and H beside Ag didn't converge on it, so a defect with a deep level and a soft bond can be much further off. Harder PAW files at 950 eV changed 115 defects' modes by 0.5% on average and 7% at most. Moving every atom changed three defects' by at most 0.2%. A mode near a band's edge can count as local in one cell and not in another, and one can be missed if it's weakly localised, above all in a gap, or if it lies mostly on a displaced neighbour. Under 1,000 cm⁻¹ HSE06's values, which come from its forces, are now and then rough. ", "definitions": "A local mode here lies outside the perfect crystal's phonon bands (over 1% above their top, or in a gap and 2.5% clear of them), and has at least 30% of its kinetic energy on the light atoms and their neighbours. The defect's other atoms may have modes of their own, which are given apart, and only where they were calculated and lie over 2% above the bands. The point group is that of the atoms within about 3 Å of the defect, to 0.05 Å. Modes that it makes degenerate are given as one, at their mean, since the cell's shape and its k-points can split them, and can lower the point group too. Wavenumbers are harmonic unless they're called anharmonic, and are for each element's commonest isotope. Whether a mode shows in infrared absorption or Raman scattering isn't calculated. A light atom's force constants and own wavenumbers are with every other atom held, along its three principal axes, and aren't lines of a spectrum. Its quartiles are those of the wavenumbers among which its kinetic energy along that axis is shared once all atoms move. Inside the host's bands these are rough, since they rest mostly on the perfect crystal's force constants, and are no sharp lines. A small v is a vacancy.", "notes": ["In the search another spin lay within about 0.1 eV, so its spin is undecided."], "structure_in_r²SCAN": {"shape": "One Au lies on a 4-fold site of Si, with 1 H at 1.71 Å and 4 Si at 2.36 to 2.54 Å. One H lies between the sites, with 1 Si at 1.69 Å and 1 Au at 1.71 Å. Those two atoms are 1.71 Å apart.", "point_group": "Cs", "atoms_Å": {"H#1": "0.000 0.000 0.000", "Si#2": "-0.336 -0.335 1.625", "Au#3": "1.194 1.194 0.295"}, "largest_force_left_eV/Å": 0.008}, "electrons_in_r²SCAN": {"net_spin_μB": 2, "moments_in_the_atoms'_spheres_μB": {"Au#3": 0.18}, "least_gap_within_one_spin_at_the_k_point_eV": 0.67, "energies_of_other_net_spins_above_it_unrelaxed_with_64_sites_and_one_k_point_eV": {"0 μB, with every electron paired (opposed spins weren't tried, and may lie lower)": 0.1, "4 μB": 1.53}}, "top_of_the_host's_phonon_bands_in_r²SCAN": "519 cm⁻¹, from the force constants of a perfect cell of 216 sites.", "local_modes": [{"r²SCAN_wavenumber_cm⁻¹": 1567, "degeneracy": 1, "lies": "202% above the host's phonon bands", "motion": "It mainly stretches Au#3–H#1.", "shares_of_its_kinetic_energy": {"H#1": 0.99}, "moves_for_a_longest_of_1": {"H#1": "-0.64 -0.65 -0.41"}, "changes_of_bonds_with_those_moves": {"H#1–Si#2": 0.14, "H#1–Au#3": 0.97}, "direction_of_H#1's_move": "11° from a ⟨111⟩ direction", "isotopes_in_r²SCAN": [{"change": "D in place of H at H#1", "wavenumber_cm⁻¹": 1112, "shift_cm⁻¹": -455.4, "ratio_of_H's_to_D's": 1.41}], "by_method_with_64_sites_and_one_k_point_cm⁻¹": {"r²SCAN": 1546, "HSE06": 1564, "PBEsol": 1545, "RPBE": 1481}, "methods'_range_as_%_of_their_mean": 5.4}, {"r²SCAN_wavenumber_cm⁻¹": 1038, "degeneracy": 1, "lies": "100% above the host's phonon bands", "motion": "It mainly stretches Si#2–H#1.", "shares_of_its_kinetic_energy": {"H#1": 0.95, "Si#2": 0.05}, "moves_for_a_longest_of_1": {"H#1": "0.29 0.30 -0.91"}, "changes_of_bonds_with_those_moves": {"H#1–Si#2": 1.03, "H#1–Au#3": -0.25}, "direction_of_H#1's_move": "25° from a ⟨100⟩ direction", "isotopes_in_r²SCAN": [{"change": "D in place of H at H#1", "wavenumber_cm⁻¹": 756, "shift_cm⁻¹": -282.4, "ratio_of_H's_to_D's": 1.374}, {"change": "³⁰Si in place of ²⁸Si at Si#2", "wavenumber_cm⁻¹": 1036, "shift_cm⁻¹": -1.7}], "anharmonic_in_r²SCAN": {"fundamental_cm⁻¹": "not given, as the stretch pulls on the neighbours too hard for one coordinate to describe it, which makes its harmonic value rough too", "change_in_Si#2–H#1_in_Å_and_energy_in_eV": ["-0.459 1.286", "-0.229 0.183", "0.000 0.000", "0.229 0.061", "0.459 0.148", "0.688 0.231", "0.918 0.333", "1.147 0.479"]}, "note": "In a cell of 64 sites with one k-point it changed its shape, or by over 6%, so its value is less sure, and the methods aren't compared on it."}], "light_atoms_in_r²SCAN": [{"atom": "H#1", "neighbours_Å": {"Si#2": 1.693, "Au#3": 1.714}, "angle_between_them_°": 96, "principal_axes": [{"axis": "-0.64 -0.65 -0.40", "force_constant_eV/Å²": 9.05, "own_wavenumber_cm⁻¹": 1563, "quartiles_cm⁻¹": [1570, 1570, 1570]}, {"axis": "-0.28 -0.28 0.92", "force_constant_eV/Å²": 3.8, "own_wavenumber_cm⁻¹": 1012, "quartiles_cm⁻¹": [1040, 1040, 1040]}, {"axis": "-0.71 0.70 0.00", "force_constant_eV/Å²": 0.56, "own_wavenumber_cm⁻¹": 390, "quartiles_cm⁻¹": [370, 390, 400]}], "harmonic_zero_point_energy_saved_by_D_meV": 53}], "bonds_by_method_with_64_sites_and_one_k_point_Å": {"H#1–Si#2": {"r²SCAN": 1.676, "HSE06": 1.671, "PBEsol": 1.742, "RPBE": 1.695}}, "host_crystal": {"primitive_cell_Å": ["0.0000 2.7221 -2.7221", "-2.7221 -2.7221 0.0000", "0.0000 2.7221 2.7221"], "supercell_matrices": {"216 sites": [[-3, -6, -3], [-3, 0, 3], [-3, 0, -3]], "64 sites": [[-2, -4, -2], [-2, 0, 2], [-2, 0, -2]]}}, "run_times": ["r²SCAN relaxation, force constants and local modes, in VASP, in the main cell (217 atoms): 8,685 s on 32 vCPUs (AMD EPYC).", "r²SCAN relaxation and displacements, in VASP, in the small cell (65 atoms): 485 s on 16 vCPUs (Intel Xeon).", "HSE06 relaxation and displacements, in VASP, in the small cell (65 atoms): 3,068 s on 32 vCPUs (AMD EPYC).", "PBEsol relaxation and displacements, in VASP, in the small cell (65 atoms): 378 s on 16 vCPUs (AMD EPYC).", "RPBE relaxation and displacements, in VASP, in the small cell (65 atoms): 245 s on 16 vCPUs (Intel Xeon).", "r²SCAN single point at another spin, in VASP, in the small cell, 2 runs (65 atoms): 51 to 64 s each on 16 vCPUs (AMD EPYC)."]}